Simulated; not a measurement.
{"material": "Cmcm HfGe₂(021) on P-4m2 AlGaAs₂(112) [zincblende (110)]", "family": "metals on semiconductors and insulators", "design": {"substrate": "AlGaAs2", "film": "HfGe2", "fit": 1}, "method": "One abrupt interface between two stoichiometric slabs in vacuum, at 0 K, with the film strained to the substrate. Indices are on the axes of each space group's standard setting. Each crystal was relaxed beforehand in r²SCAN+rVV10 in VASP. The learned potential PET-MAD ranked its faces and endings, and with D3 chose the arrangement, and but for magnetic metals and some other magnets set the film's thinning and inner displacements and each slab's far face, which DFT holds as they are. r²SCAN+rVV10 in our DFT code (PAW, 480 eV, dipole correction) relaxed up to 6 Å on each side of the interface, and the same atoms of each slab alone, for up to three pairs of endings. The values are those of the pair with the highest work of separation less the cost of its two cuts, which is the potential's less what the bare slabs gain in DFT. Band edges are those of the unstrained bulk crystals in HSE06, plus any spin–orbit shift from r²SCAN in VASP, lined up by the atoms' potentials in each slab's middle, and followed to the interface along any field there.", "check_against_measurements": {"summary": "The barriers were compared with published measurements on 249 pairs, whatever face was measured and with a pair's two barriers related by its measured gap, and were 0.45 eV off for electrons and 0.53 for holes (root mean square), with the largest misses on wide gaps. Their differences between two substrates under one metal beat predicting none, though for electrons only narrowly without the gaps of over 5 eV, but those between two metals on one substrate didn't: they were 0.44 eV off against 0.38, though 70% of those measured at 0.2 eV or more had the right sign. The works were compared with those of 62 pairs, mostly from liquid drops on ceramics or glass and then raised by 28% (the median by which the solid metals' calculated surface energies exceed their liquids' measured surface tensions), and were 0.76 J/m² too high on average, most of all on nitrides, SiC and diamond, and their differences were worse than predicting none (1.04 against 0.54 J/m²). The dipole is unchecked. Where two metals' barriers were calculated to differ by 0.65 eV or more, the measured difference was typically a third of that, so a ranking of metals is the calculation's, and may not hold in real contacts. The 25 electron barriers that were calculated at 0.6 eV or less, with 1.5 eV or more for holes, were 0.5 eV too low on average. About a fifth of the library was added after this comparison: most of its magnets, ordered alloys and semimetals, every crystal of over 24 atoms, and those with Pr, Nd or a noble gas. Eleven electron barriers with those metals, seven of them Cr's, were then 0.77 eV off, or 0.43 without Cr on BN, which was 2.2 eV too low. Three more were stopped unfinished.", "properties": {"electron barrier": {"bar": "missed, with an error in a change of substrate of 0.63 eV, against a bar of 0.40 and 1.31 for predicting no change", "least_change_taken_as_resolved": "0.65 eV"}, "hole barrier": {"bar": "missed, with an error in a change of substrate of 0.80 eV, against a bar of 0.40 and 1.71 for predicting no change", "least_change_taken_as_resolved": "0.8 eV"}}, "failed": {"a barrier's change between two metals on one substrate": "an error of 0.44 eV, against a bar of 0.40 and 0.38 for predicting no change", "work of separation": "an error in a change of 1.04 J/m², against a bar of 0.45 and 0.54 for predicting no change"}}, "known_limit": "Against measurements of liquid metals on crystals with a gap, this method's works of separation did worse than predicting no change. They are those of ideal, clean faces, and can be many times the measured ones, above all on diamond, SiC and nitrides.", "warnings": ["AlGaAs₂ is a small ordered cell, which stands for a crystal whose mixed atoms are usually disordered. Its gap and band edges may differ from a random one's by a few tenths of an eV.", "Nothing tests how far the two crystals would react in time, or whether this interface could be grown. Other faces, endings or oxygen contents can give very different values."], "substrate": {"formula": "AlGaAs2", "space_group": "P-4m2", "lattice_lengths_A": [3.996, 3.996, 5.672], "face": "(112)", "cells_in_the_ending": 1, "outer_planes_before_relaxing": "AlGaAs₂, AlGaAs₂ at 2.0 Å", "on_the_relaxed_bare_face": "each element's outermost atom lies at a depth of 0.0 Å for As, 0.7 Å for Ga and 0.7 Å for Al", "hse06_gap_eV": 1.75, "r2scan_rvv10_gap_without_spin_orbit_coupling_eV": 1.46, "spin_orbit_coupling_included": true, "bare_ionisation_energy_eV": 5.46, "bare_electron_affinity_eV": 3.71}, "film": {"formula": "HfGe2", "space_group": "Cmcm", "lattice_lengths_A": [3.78, 14.938, 3.733], "face": "(021)", "cells_in_the_ending": 1, "outer_planes_before_relaxing": "Ge, Ge at 0.4 Å, Hf₂ at 1.2 Å, Ge at 2.1 Å", "on_the_relaxed_bare_face": "each element's outermost atom lies at a depth of 0.0 Å for Ge and 1.1 Å for Hf", "note": "The lattice lengths are the unstrained crystal's, and the bare levels the strained film's.", "bare_work_function_eV": 4.63}, "fit": "3 cells of HfGe₂(021) on 2 of AlGaAs₂(112), with [3-12] along [20-1], in 90.5 Å² and 160 atoms; the film is strained by −0.3% and −4.1% in the plane and +1.7% along its normal", "values": {"electron_barrier_eV": 0.78, "hole_barrier_eV": 0.97, "work_of_separation_J_per_m2": 0.85, "shortest_distance_across_A": 2.4, "interface_dipole_eV": 0.14}, "standard_errors": {}, "definitions": {"electron_barrier_eV": "The substrate's conduction edge less the Fermi level.", "hole_barrier_eV": "The Fermi level less the substrate's valence edge.", "work_of_separation_J_per_m2": "The energy to part the interface into two relaxed slabs, with the film still strained.", "shortest_distance_across_A": "The shortest distance between an atom of the substrate and one of the film.", "interface_dipole_eV": "How far joining raises the film's levels against the substrate's, from where a common vacuum level puts them."}, "search": ["the learned potential PET-MAD, with D3's dispersion, relaxed 32 placings, and has a work of separation of 0.96 J/m² for this one", "AlGaAs₂ ends, before relaxing and in one cell of its face, in AlGaAs₂, AlGaAs₂ at 2.0 Å", "HfGe₂ ends, before relaxing and in one cell of its face, in Ge, Ge at 0.4 Å, Hf₂ at 1.2 Å, Ge at 2.1 Å", "AlGaAs₂'s indices are on its ordered cell's axes, and its (112) is the (110) face of its parent zincblende"], "other_endings": [], "bonding": "shortest distance across 2.40 Å (Ge–Ga, the film's atom first); contacts within 1.17 times their covalent radii and 0.7 Å of both atoms' shortest: Ge–Ga 4.4 per nm² at 2.40–2.82 Å, Ge–Al 2.2 per nm² at 2.48–2.71 Å, Ge–As 3.3 per nm² at 2.50–2.73 Å, Hf–Ga 1.1 per nm² at 2.82 Å, Hf–As 4.4 per nm² at 2.83–3.14 Å", "structure": {"cell_A": [[5.651, 8.007, 0.0], [-5.651, 8.007, 0.0], [0.0, 0.0, 48.0]], "symbols": "As Ga Al As As Ga Al As As Ga Al As As Ga Al As As Ga Al As As Ga Al As As Ga Al As As Ga Al As As Ga Al As As Ga Al As As Ga Al As As Ga Al As As Ga Al As As Ga Al As As Ga Al As As Ga Al As As Ga Al As As Ga Al As As Ga Al As As Ga Al As As Ga Al As As Ga Al As Ge Ge Hf Hf Ge Ge Ge Ge Hf Hf Ge Ge Ge Ge Hf Hf Ge Ge Ge Ge Hf Hf Ge Ge Ge Ge Hf Hf Ge Ge Ge Ge Hf Hf Ge Ge Ge Ge Hf Hf Ge Ge Ge Ge Hf Hf Ge Ge Ge Ge Hf Hf Ge Ge Ge Ge Hf Hf Ge Ge Ge Ge Hf Hf Ge Ge Ge Ge Hf Hf Ge Ge", "substrate_atoms": 88, "positions_from_the_learned_potential_A": [[-1.61, 9.97, 6.74], [-0.42, 3.95, 7.43], [-0.42, 7.97, 7.42], [4.07, 5.96, 6.75], [1.42, 7.96, 8.99], [-2.81, 9.96, 8.9], [2.84, 5.96, 8.88], [1.42, 3.96, 9.0], [-1.45, 13.96, 10.95], [-0.02, 7.95, 11.0], [-0.01, 3.96, 11.0], [-1.43, 9.97, 10.97], [1.41, 3.95, 12.98], [2.83, 5.95, 12.98], [-2.83, 9.96, 12.98], [1.41, 7.96, 12.98], [-1.41, 9.96, 14.98], [0.0, 3.96, 14.98], [0.0, 7.96, 14.98], [-1.41, 13.97, 14.98], [1.41, 7.97, 16.98], [-2.83, 9.97, 16.98], [2.83, 5.97, 16.98], [1.41, 3.97, 16.98], [-1.41, 13.98, 18.98], [0.0, 7.98, 18.98], [0.0, 3.97, 18.98], [-1.41, 9.98, 18.99], [1.41, 3.98, 20.98], [2.83, 5.98, 20.99], [-2.83, 9.99, 20.99], [1.41, 7.99, 20.99], [-1.41, 10.0, 22.97], [-0.07, 3.99, 22.92], [0.01, 8.0, 23.02], [4.21, 5.98, 23.01], [1.42, 7.95, 25.06], [-2.97, 10.06, 24.86], [2.77, 5.89, 25.0], [1.25, 4.0, 24.96], [-1.38, 13.64, 26.86], [5.32, 7.83, 26.59], [-0.11, 3.89, 26.99], [-1.38, 10.17, 26.67], [4.04, 9.97, 6.74], [-0.42, 11.96, 7.43], [5.23, 7.97, 7.42], [-1.58, 5.96, 6.75], [-4.23, 7.96, 8.99], [2.84, 9.96, 8.9], [-2.81, 5.96, 8.88], [1.42, 11.97, 9.0], [-1.45, 5.95, 10.95], [-0.02, 15.96, 11.0], [-0.01, 11.97, 11.0], [4.22, 9.97, 10.97], [1.41, 11.96, 12.98], [-2.83, 5.95, 12.98], [2.83, 9.96, 12.98], [-4.24, 7.96, 12.98], [4.24, 9.96, 14.98], [0.0, 11.97, 14.98], [0.0, 15.97, 14.98], [-1.41, 5.96, 14.98], [-4.24, 7.97, 16.98], [2.83, 9.97, 16.98], [-2.83, 5.97, 16.98], [1.41, 11.98, 16.98], [-1.41, 5.97, 18.98], [0.0, 15.98, 18.98], [0.0, 11.98, 18.98], [4.24, 9.98, 18.99], [1.41, 11.99, 20.98], [-2.83, 5.98, 20.99], [2.83, 9.99, 20.99], [-4.24, 7.99, 20.99], [4.29, 9.93, 22.94], [-0.0, 12.01, 22.97], [0.03, 15.93, 22.97], [-1.41, 6.02, 23.03], [-4.19, 7.95, 24.96], [2.85, 9.92, 24.88], [-2.73, 5.96, 25.1], [1.56, 11.97, 24.86], [-1.78, 5.68, 27.45], [0.68, 8.74, 27.29], [0.4, 11.94, 26.95], [4.07, 9.89, 27.06], [-1.54, 12.13, 41.26], [-1.54, 8.47, 40.98], [2.22, 5.82, 40.08], [-3.43, 10.46, 39.88], [-3.42, 7.75, 39.34], [-1.54, 12.37, 38.74], [-1.55, 9.99, 37.94], [2.22, 6.87, 37.48], [2.22, 4.18, 36.75], [-3.43, 8.72, 36.47], [4.11, 6.02, 35.79], [-1.54, 10.8, 35.39], [-1.54, 8.45, 34.51], [2.22, 5.23, 34.11], [-3.44, 10.56, 33.39], [4.09, 7.07, 33.12], [-1.51, 12.39, 32.39], [-1.52, 9.16, 32.05], [2.2, 6.86, 31.12], [2.19, 3.64, 30.72], [-3.41, 8.87, 30.21], [-1.51, 13.5, 29.73], [-1.64, 10.78, 29.07], [-1.65, 8.08, 28.26], [2.23, 12.13, 41.26], [2.23, 8.47, 40.98], [0.34, 13.82, 40.08], [0.34, 10.46, 39.88], [0.34, 7.75, 39.34], [2.22, 12.37, 38.74], [2.22, 9.99, 37.94], [0.34, 14.88, 37.48], [0.34, 12.18, 36.75], [0.34, 8.72, 36.47], [-3.43, 6.02, 35.79], [2.22, 10.8, 35.39], [2.22, 8.45, 34.51], [0.34, 13.23, 34.11], [0.36, 10.55, 33.41], [-3.41, 7.07, 33.13], [2.25, 12.38, 32.38], [2.28, 9.23, 31.96], [0.36, 14.82, 31.17], [0.35, 11.54, 30.64], [0.36, 8.82, 30.12], [-3.4, 5.35, 29.74], [1.98, 10.7, 28.71], [2.2, 7.06, 28.62], [0.34, 4.13, 41.26], [-5.31, 8.47, 40.98], [-1.54, 5.82, 40.08], [-1.54, 2.46, 39.88], [4.11, 7.75, 39.34], [0.34, 4.36, 38.74], [0.34, 1.99, 37.94], [-1.54, 6.87, 37.48], [-1.54, 4.18, 36.75], [4.11, 8.72, 36.47], [0.34, 6.02, 35.79], [0.34, 2.8, 35.39], [-5.31, 8.45, 34.51], [-1.54, 5.23, 34.11], [-1.55, 2.54, 33.43], [0.33, 7.07, 33.12], [0.28, 4.39, 32.38], [0.28, 1.18, 32.01], [-1.56, 6.87, 31.0], [-1.52, 3.47, 30.57], [4.11, 8.81, 29.9], [0.29, 5.43, 29.74], [0.54, 2.69, 29.06], [-5.02, 7.19, 28.73]], "relaxed_positions_A": [[-1.61, 9.97, 6.74], [-0.42, 3.95, 7.43], [-0.42, 7.97, 7.42], [4.07, 5.96, 6.75], [1.42, 7.96, 8.99], [-2.81, 9.96, 8.9], [2.84, 5.96, 8.88], [1.42, 3.96, 9.0], [-1.45, 13.96, 10.95], [-0.02, 7.95, 11.0], [-0.01, 3.96, 11.0], [-1.43, 9.97, 10.97], [1.41, 3.95, 12.98], [2.83, 5.95, 12.98], [-2.83, 9.96, 12.98], [1.41, 7.96, 12.98], [-1.41, 9.96, 14.98], [0.0, 3.96, 14.98], [0.0, 7.96, 14.98], [-1.41, 13.97, 14.98], [1.41, 7.97, 16.98], [-2.83, 9.97, 16.98], [2.83, 5.97, 16.98], [1.41, 3.97, 16.98], [-1.41, 13.98, 18.98], [0.0, 7.98, 18.98], [0.0, 3.97, 18.98], [-1.41, 9.98, 18.99], [1.41, 3.98, 20.98], [2.83, 5.98, 20.99], [-2.83, 9.99, 20.99], [1.41, 7.99, 20.99], [-1.41, 10.0, 22.97], [-0.07, 3.98, 22.93], [0.0, 8.0, 23.01], [4.2, 5.98, 23.02], [1.39, 7.94, 25.06], [-2.95, 10.07, 24.88], [2.77, 5.89, 25.02], [1.25, 4.0, 24.97], [-1.39, 13.65, 26.89], [5.33, 7.83, 26.6], [-0.11, 3.87, 27.0], [-1.31, 10.24, 26.66], [4.04, 9.97, 6.74], [-0.42, 11.96, 7.43], [5.23, 7.97, 7.42], [-1.58, 5.96, 6.75], [-4.23, 7.96, 8.99], [2.84, 9.96, 8.9], [-2.81, 5.96, 8.88], [1.42, 11.97, 9.0], [-1.45, 5.95, 10.95], [-0.02, 15.96, 11.0], [-0.01, 11.97, 11.0], [4.22, 9.97, 10.97], [1.41, 11.96, 12.98], [-2.83, 5.95, 12.98], [2.83, 9.96, 12.98], [-4.24, 7.96, 12.98], [4.24, 9.96, 14.98], [0.0, 11.97, 14.98], [0.0, 15.97, 14.98], [-1.41, 5.96, 14.98], [-4.24, 7.97, 16.98], [2.83, 9.97, 16.98], [-2.83, 5.97, 16.98], [1.41, 11.98, 16.98], [-1.41, 5.97, 18.98], [0.0, 15.98, 18.98], [0.0, 11.98, 18.98], [4.24, 9.98, 18.99], [1.41, 11.99, 20.98], [-2.83, 5.98, 20.99], [2.83, 9.99, 20.99], [-4.24, 7.99, 20.99], [4.28, 9.93, 22.95], [-0.0, 12.01, 22.98], [0.04, 15.93, 22.98], [-1.41, 6.01, 23.01], [-4.16, 7.96, 24.96], [2.84, 9.91, 24.91], [-2.72, 5.96, 25.1], [1.57, 11.98, 24.86], [-1.77, 5.67, 27.45], [0.63, 8.73, 27.28], [0.44, 12.02, 26.98], [4.06, 9.87, 27.07], [-1.55, 12.11, 41.26], [-1.55, 8.44, 40.99], [2.22, 5.79, 40.09], [-3.44, 10.44, 39.89], [-3.43, 7.73, 39.34], [-1.55, 12.35, 38.75], [-1.55, 9.97, 37.95], [2.22, 6.85, 37.48], [2.22, 4.16, 36.75], [-3.44, 8.7, 36.47], [4.1, 6.0, 35.8], [-1.55, 10.78, 35.39], [-1.55, 8.43, 34.52], [2.22, 5.21, 34.12], [-3.44, 10.54, 33.4], [4.09, 7.07, 33.12], [-1.53, 12.4, 32.39], [-1.53, 9.16, 32.04], [2.2, 6.85, 31.16], [2.18, 3.62, 30.73], [-3.43, 8.87, 30.18], [-1.53, 13.48, 29.72], [-1.65, 10.78, 29.07], [-1.68, 8.06, 28.26], [2.22, 12.11, 41.26], [2.22, 8.44, 40.99], [0.33, 13.8, 40.09], [0.33, 10.44, 39.89], [0.34, 7.73, 39.34], [2.22, 12.35, 38.75], [2.22, 9.97, 37.95], [0.33, 14.86, 37.48], [0.33, 12.16, 36.75], [0.33, 8.7, 36.47], [-3.43, 6.0, 35.8], [2.22, 10.78, 35.39], [2.22, 8.43, 34.52], [0.33, 13.21, 34.12], [0.35, 10.54, 33.41], [-3.42, 7.06, 33.13], [2.25, 12.38, 32.39], [2.25, 9.2, 31.97], [0.33, 14.82, 31.16], [0.35, 11.54, 30.66], [0.37, 8.83, 30.09], [-3.43, 5.37, 29.76], [1.98, 10.71, 28.78], [2.22, 7.12, 28.66], [0.34, 4.1, 41.26], [-5.31, 8.44, 40.99], [-1.55, 5.79, 40.09], [-1.55, 2.43, 39.89], [4.1, 7.73, 39.34], [0.33, 4.34, 38.75], [0.33, 1.96, 37.95], [-1.55, 6.85, 37.48], [-1.55, 4.16, 36.75], [4.1, 8.7, 36.47], [0.33, 6.0, 35.8], [0.33, 2.78, 35.39], [-5.32, 8.43, 34.52], [-1.55, 5.21, 34.12], [-1.55, 2.54, 33.41], [0.33, 7.06, 33.13], [0.3, 4.39, 32.41], [0.28, 1.17, 32.01], [-1.55, 6.89, 31.02], [-1.53, 3.51, 30.57], [4.1, 8.85, 29.93], [0.31, 5.44, 29.78], [0.52, 2.68, 29.08], [-5.05, 7.2, 28.72]], "largest_force_eV_per_A": 0.038}, "run_times": ["structure search with the learned potential PET-MAD and D3 (160 atoms): 265 s on 16 vCPUs (AMD EPYC).", "r²SCAN+rVV10 potentials and edges of a bulk crystal in our DFT code (4 atoms): 7 s on 16 vCPUs (Intel Xeon).", "HSE06 band edges of a bulk crystal in our DFT code (4 atoms): 9 s on 16 vCPUs (AMD EPYC).", "r²SCAN+rVV10 relaxation of a slab in our DFT code, 3 runs (72 to 160 atoms): 82 to 882 s each on 16 vCPUs (Intel Xeon).", "r²SCAN+rVV10 single point of a slab in our DFT code (160 atoms): 246 s on 60 vCPUs (Intel Xeon).", "r²SCAN+rVV10 single point of a slab in our DFT code, 2 runs (72 to 88 atoms): 160 to 230 s each on 16 vCPUs (Intel Xeon)."]}